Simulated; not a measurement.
{"material": "Pm-3m RbAu(110) on R3m MoS₂(0001)", "family": "junctions of semiconductors and insulators", "design": {"substrate": "MoS2 R3m", "film": "RbAu", "fit": 1}, "method": "One abrupt interface between two stoichiometric slabs in vacuum, at 0 K, with the film strained to the substrate. Indices are on the axes of each space group's standard setting. Each crystal was relaxed beforehand in r²SCAN+rVV10 in VASP. The learned potential PET-MAD ranked its faces and endings, and with D3 chose the arrangement, and but for magnetic metals and some other magnets set the film's thinning and inner displacements and each slab's far face, which DFT holds as they are. r²SCAN+rVV10 in our DFT code (PAW, 480 eV, dipole correction) relaxed up to 6 Å on each side of the interface, and the same atoms of each slab alone, for up to three pairs of endings. The values are those of the pair with the highest work of separation less the cost of its two cuts, which is the potential's less what the bare slabs gain in DFT. Band edges are those of the unstrained bulk crystals in HSE06, plus any spin–orbit shift from r²SCAN in VASP, lined up by the atoms' potentials in each slab's middle, and followed to the interface along any field there.", "check_against_measurements": {"summary": "The valence offsets were compared with published measurements on 103 pairs, whatever face was measured, and the conduction offsets on 40, many of them derived from measured gaps. They were 0.91 and 0.93 eV off (root mean square). Half of the valence offsets were within 0.38 eV, but 19 missed by over 1 eV, and the worst by 3.9 eV. Sorted afterwards, those with a face that is said to be made neutral by a partly filled plane, or with a warning of a field, did no better than predicting no change, and those with a gap of over 6 eV were about 1.2 eV off. The work and the dipole are unchecked. About a fifth of the library was added after this comparison: most of its magnets, ordered alloys and semimetals, every crystal of over 24 atoms, and those with Pr, Nd or a noble gas.", "properties": {"valence offset": {"bar": "missed, with a mean error in a change of 0.92 eV, against a bar of 0.35 and 1.76 for predicting no change", "least_change_taken_as_resolved": "0.95 eV"}, "conduction offset": {"bar": "missed, with a mean error in a change of 0.70 eV, against a bar of 0.35 and 1.42 for predicting no change", "least_change_taken_as_resolved": "0.95 eV"}}}, "known_limit": "Our DFT code often warns that a k-mesh, which is shifted off Γ, lacks the crystal's symmetry. For 107 bulk crystals with that warning, the HSE06 gaps were within 0.1 eV of VASP's. Its effect on the slabs is untested.", "warnings": ["Nothing tests how far the two crystals would react in time, or whether this interface could be grown. Other faces, endings or oxygen contents can give very different values."], "caution": "Some of these results are doubtful; see the notes after them.", "substrate": {"formula": "MoS2", "space_group": "R3m", "lattice_lengths_A": [3.178, 3.178, 18.608], "face": "(0001)", "cells_in_the_ending": 1, "outer_planes_before_relaxing": "S, Mo at 1.6 Å", "on_the_relaxed_bare_face": "each element's outermost atom lies at a depth of 0.0 Å for S and 1.6 Å for Mo", "hse06_gap_eV": 1.41, "r2scan_rvv10_gap_without_spin_orbit_coupling_eV": 1.02, "spin_orbit_coupling_included": true, "bare_ionisation_energy_eV": 5.74, "bare_electron_affinity_eV": 4.33}, "film": {"formula": "RbAu", "space_group": "Pm-3m", "lattice_lengths_A": [4.047, 4.047, 4.047], "face": "(110)", "cells_in_the_ending": 1, "outer_planes_before_relaxing": "RbAu, RbAu at 2.9 Å", "on_the_relaxed_bare_face": "each element's outermost atom lies at a depth of 0.0 Å for Rb and 0.5 Å for Au", "note": "The lattice lengths are the unstrained crystal's, and the bare levels the strained film's.", "hse06_gap_eV": 0.18, "r2scan_rvv10_gap_without_spin_orbit_coupling_eV": 0.38, "spin_orbit_coupling_included": true, "bare_ionisation_energy_eV": 2.71, "bare_electron_affinity_eV": 2.53}, "fit": "3 cells of RbAu(110) on 8 of MoS₂(0001), with [1-10] along [10-10], in 70.0 Å² and 144 atoms; the film is strained by +4.7% and −3.8% in the plane and −1.0% along its normal", "values": {"valence_offset_eV": 1.47, "conduction_offset_eV": 0.24, "work_of_separation_J_per_m2": 0.4, "shortest_distance_across_A": 3.32, "interface_dipole_eV": -1.56, "alignment": "a broken gap (type III), with the lower conduction edge in MoS₂ and the higher valence edge in RbAu"}, "standard_errors": {"valence_offset_eV": 0.2, "conduction_offset_eV": 0.2, "interface_dipole_eV": 0.2}, "definitions": {"valence_offset_eV": "The film's valence edge less the substrate's.", "conduction_offset_eV": "The film's conduction edge less the substrate's.", "work_of_separation_J_per_m2": "The energy to part the interface into two relaxed slabs, with the film still strained.", "shortest_distance_across_A": "The shortest distance between an atom of the substrate and one of the film.", "interface_dipole_eV": "How far joining raises the film's levels against the substrate's, from where a common vacuum level puts them.", "standard_errors": "Rough allowances for tied endings, a field in a slab, charge in r²SCAN's bands or a semimetal's gap on the k-mesh. They aren't statistical, and leave out the method's own error."}, "search": ["the learned potential PET-MAD, with D3's dispersion, relaxed 32 placings, and has a work of separation of 0.54 J/m² for this one", "MoS₂ ends, before relaxing and in one cell of its face, in S, Mo at 1.6 Å", "RbAu ends, before relaxing and in one cell of its face, in RbAu, RbAu at 2.9 Å"], "other_endings": [], "bonding": "shortest distance across 3.32 Å (Rb–S, the film's atom first); contacts within 1.17 times their covalent radii and 0.7 Å of both atoms' shortest: Rb–S 11.4 per nm² at 3.32–3.77 Å", "structure": {"cell_A": [[0.0, 5.504, 0.0], [-12.71, 0.0, 0.0], [0.0, 0.0, 60.48]], "symbols": "S Mo S S Mo S S Mo S S Mo S S Mo S S Mo S S Mo S S Mo S S Mo S S Mo S S Mo S S Mo S S Mo S S Mo S S Mo S S Mo S S Mo S S Mo S S Mo S S Mo S S Mo S S Mo S S Mo S S Mo S S Mo S S Mo S S Mo S S Mo S S Mo S S Mo S S Mo S S Mo S Rb Au Rb Au Rb Au Rb Au Rb Au Rb Au Rb Au Rb Au Rb Au Rb Au Rb Au Rb Au Rb Au Rb Au Rb Au Rb Au Rb Au Rb Au Rb Au Rb Au Rb Au Rb Au Rb Au Rb Au", "substrate_atoms": 96, "positions_from_the_learned_potential_A": [[-7.95, 0.93, 7.9], [-7.95, 2.76, 9.46], [-7.95, 0.93, 11.01], [-9.53, 0.0, 14.05], [-9.53, 1.83, 15.6], [-9.53, 0.0, 17.16], [-9.53, 1.83, 20.25], [-7.94, 0.92, 21.8], [-9.53, 1.83, 23.36], [-7.94, 0.92, 26.39], [-7.94, 2.75, 27.94], [-7.94, 0.92, 29.49], [-9.53, 3.68, 7.9], [-9.54, 0.01, 9.46], [-9.53, 3.68, 11.01], [-11.12, 2.75, 14.05], [-11.12, 4.59, 15.6], [-11.12, 2.75, 17.16], [-11.12, 4.59, 20.25], [-9.53, 3.67, 21.8], [-11.12, 4.59, 23.36], [-9.53, 3.68, 26.38], [-9.54, 0.01, 27.94], [-9.54, 3.68, 29.48], [-4.77, 0.93, 7.9], [-4.77, 2.76, 9.46], [-4.77, 0.93, 11.01], [-6.36, 0.0, 14.05], [-6.36, 1.83, 15.6], [-6.36, 0.0, 17.16], [-6.36, 1.83, 20.25], [-4.77, 0.92, 21.8], [-6.36, 1.83, 23.36], [-4.76, 0.91, 26.39], [-4.77, 2.75, 27.94], [-4.76, 0.9, 29.49], [-6.36, 3.68, 7.9], [-6.36, 0.01, 9.46], [-6.36, 3.68, 11.01], [-7.94, 2.75, 14.05], [-7.94, 4.59, 15.6], [-7.94, 2.75, 17.16], [-7.94, 4.59, 20.25], [-6.36, 3.67, 21.8], [-7.94, 4.59, 23.36], [-6.35, 3.67, 26.38], [-6.36, 5.5, 27.94], [-6.36, 3.67, 29.49], [-1.59, 0.93, 7.9], [-1.59, 2.76, 9.46], [-1.59, 0.93, 11.01], [-3.18, 0.0, 14.05], [-3.18, 1.83, 15.6], [-3.18, 0.0, 17.16], [-3.18, 1.83, 20.25], [-1.59, 0.92, 21.8], [-3.18, 1.83, 23.36], [-1.59, 0.91, 26.39], [-1.59, 2.75, 27.94], [-1.59, 0.91, 29.49], [-3.18, 3.68, 7.9], [-3.18, 0.01, 9.46], [-3.18, 3.68, 11.01], [-4.77, 2.75, 14.05], [-4.77, 4.59, 15.6], [-4.77, 2.75, 17.16], [-4.77, 4.59, 20.25], [-3.18, 3.67, 21.8], [-4.77, 4.59, 23.36], [-3.18, 3.67, 26.38], [-3.18, 5.49, 27.95], [-3.18, 3.66, 29.5], [-11.12, 0.93, 7.9], [-11.12, 2.76, 9.46], [-11.12, 0.93, 11.01], [-0.0, 0.0, 14.05], [-0.0, 1.83, 15.6], [-12.71, 0.0, 17.16], [-0.0, 1.83, 20.25], [-11.12, 0.92, 21.8], [-12.71, 1.83, 23.36], [-11.12, 0.92, 26.38], [-11.12, 2.75, 27.94], [-11.12, 0.93, 29.5], [-0.0, 3.68, 7.9], [-0.0, 0.01, 9.46], [-0.0, 3.68, 11.01], [-1.59, 2.75, 14.05], [-1.59, 4.59, 15.6], [-1.59, 2.75, 17.16], [-1.59, 4.59, 20.25], [-0.0, 3.67, 21.8], [-1.59, 4.59, 23.36], [-0.0, 3.67, 26.39], [-12.71, 0.0, 27.94], [-12.7, 3.68, 29.49], [-0.75, 4.51, 52.58], [-2.88, 1.76, 52.27], [-0.76, 1.76, 49.61], [-2.87, 4.51, 49.76], [-0.75, 4.5, 46.86], [-2.87, 1.75, 46.86], [-0.75, 1.75, 44.03], [-2.87, 4.5, 44.03], [-0.75, 4.5, 41.2], [-2.87, 1.75, 41.2], [-0.75, 1.75, 38.37], [-2.87, 4.5, 38.37], [-0.76, 4.41, 35.67], [-2.87, 1.62, 35.42], [-0.74, 2.3, 32.51], [-2.87, 5.22, 33.28], [-4.99, 4.51, 52.58], [-7.11, 1.76, 52.27], [-4.99, 1.76, 49.61], [-7.11, 4.51, 49.76], [-4.99, 4.5, 46.86], [-7.1, 1.75, 46.86], [-4.99, 1.75, 44.03], [-7.1, 4.5, 44.03], [-4.99, 4.5, 41.2], [-7.1, 1.75, 41.2], [-4.99, 1.75, 38.37], [-7.1, 4.5, 38.37], [-4.98, 4.42, 35.67], [-7.09, 1.61, 35.41], [-4.97, 2.39, 32.49], [-7.08, 5.2, 33.27], [-9.23, 4.51, 52.58], [-11.35, 1.76, 52.27], [-9.23, 1.76, 49.61], [-11.34, 4.51, 49.76], [-9.22, 4.5, 46.86], [-11.34, 1.75, 46.86], [-9.22, 1.75, 44.03], [-11.34, 4.5, 44.03], [-9.22, 4.5, 41.2], [-11.34, 1.75, 41.2], [-9.22, 1.75, 38.37], [-11.34, 4.5, 38.37], [-9.22, 4.41, 35.66], [-11.35, 1.59, 35.41], [-9.23, 2.24, 32.52], [-11.37, 5.15, 33.28]], "relaxed_positions_A": [[-7.95, 0.93, 7.9], [-7.95, 2.76, 9.46], [-7.95, 0.93, 11.01], [-9.53, 0.0, 14.05], [-9.53, 1.83, 15.6], [-9.53, 0.0, 17.16], [-9.53, 1.83, 20.25], [-7.94, 0.92, 21.8], [-9.53, 1.83, 23.36], [-7.94, 0.92, 26.45], [-7.94, 2.75, 28.0], [-7.94, 0.92, 29.56], [-9.53, 3.68, 7.9], [-9.54, 0.01, 9.46], [-9.53, 3.68, 11.01], [-11.12, 2.75, 14.05], [-11.12, 4.59, 15.6], [-11.12, 2.75, 17.16], [-11.12, 4.59, 20.25], [-9.53, 3.67, 21.8], [-11.12, 4.59, 23.36], [-9.53, 3.68, 26.45], [-9.54, 0.01, 28.0], [-9.54, 3.68, 29.55], [-4.77, 0.93, 7.9], [-4.77, 2.76, 9.46], [-4.77, 0.93, 11.01], [-6.36, 0.0, 14.05], [-6.36, 1.83, 15.6], [-6.36, 0.0, 17.16], [-6.36, 1.83, 20.25], [-4.77, 0.92, 21.8], [-6.36, 1.83, 23.36], [-4.77, 0.91, 26.46], [-4.77, 2.75, 28.01], [-4.77, 0.9, 29.56], [-6.36, 3.68, 7.9], [-6.36, 0.01, 9.46], [-6.36, 3.68, 11.01], [-7.94, 2.75, 14.05], [-7.94, 4.59, 15.6], [-7.94, 2.75, 17.16], [-7.94, 4.59, 20.25], [-6.36, 3.67, 21.8], [-7.94, 4.59, 23.36], [-6.35, 3.67, 26.45], [-6.36, 5.49, 28.01], [-6.37, 3.67, 29.57], [-1.59, 0.93, 7.9], [-1.59, 2.76, 9.46], [-1.59, 0.93, 11.01], [-3.18, 0.0, 14.05], [-3.18, 1.83, 15.6], [-3.18, 0.0, 17.16], [-3.18, 1.83, 20.25], [-1.59, 0.92, 21.8], [-3.18, 1.83, 23.36], [-1.59, 0.91, 26.45], [-1.59, 2.75, 28.0], [-1.59, 0.91, 29.56], [-3.18, 3.68, 7.9], [-3.18, 0.01, 9.46], [-3.18, 3.68, 11.01], [-4.77, 2.75, 14.05], [-4.77, 4.59, 15.6], [-4.77, 2.75, 17.16], [-4.77, 4.59, 20.25], [-3.18, 3.67, 21.8], [-4.77, 4.59, 23.36], [-3.18, 3.66, 26.45], [-3.18, 5.48, 28.01], [-3.17, 3.66, 29.58], [-11.12, 0.93, 7.9], [-11.12, 2.76, 9.46], [-11.12, 0.93, 11.01], [0.0, 0.0, 14.05], [0.0, 1.83, 15.6], [-12.71, 0.0, 17.16], [0.0, 1.83, 20.25], [-11.12, 0.92, 21.8], [-12.71, 1.83, 23.36], [-11.12, 0.92, 26.44], [-11.12, 2.75, 27.99], [-11.12, 0.93, 29.57], [-0.0, 3.68, 7.9], [-0.0, 0.01, 9.46], [-0.0, 3.68, 11.01], [-1.59, 2.75, 14.05], [-1.59, 4.59, 15.6], [-1.59, 2.75, 17.16], [-1.59, 4.59, 20.25], [0.0, 3.67, 21.8], [-1.59, 4.59, 23.36], [-0.0, 3.67, 26.45], [-12.71, 0.0, 28.01], [-12.7, 3.68, 29.55], [-0.75, 4.53, 52.51], [-2.88, 1.79, 52.2], [-0.76, 1.78, 49.54], [-2.87, 4.53, 49.69], [-0.75, 4.52, 46.8], [-2.87, 1.77, 46.8], [-0.75, 1.77, 43.96], [-2.87, 4.52, 43.96], [-0.75, 4.52, 41.13], [-2.87, 1.77, 41.13], [-0.75, 1.77, 38.3], [-2.87, 4.52, 38.3], [-0.76, 4.42, 35.59], [-2.88, 1.59, 35.25], [-0.76, 2.33, 32.53], [-2.88, 5.22, 33.03], [-4.99, 4.53, 52.51], [-7.11, 1.79, 52.2], [-4.99, 1.78, 49.54], [-7.11, 4.53, 49.69], [-4.99, 4.52, 46.8], [-7.1, 1.77, 46.8], [-4.99, 1.77, 43.96], [-7.1, 4.52, 43.96], [-4.99, 4.52, 41.13], [-7.1, 1.77, 41.13], [-4.99, 1.77, 38.3], [-7.1, 4.52, 38.3], [-4.99, 4.43, 35.6], [-7.09, 1.58, 35.24], [-4.98, 2.4, 32.51], [-7.08, 5.19, 33.03], [-9.23, 4.53, 52.51], [-11.35, 1.79, 52.2], [-9.23, 1.78, 49.54], [-11.34, 4.53, 49.69], [-9.22, 4.52, 46.8], [-11.34, 1.77, 46.8], [-9.22, 1.77, 43.96], [-11.34, 4.52, 43.96], [-9.22, 4.52, 41.13], [-11.34, 1.77, 41.13], [-9.22, 1.77, 38.3], [-11.34, 4.52, 38.3], [-9.22, 4.41, 35.58], [-11.35, 1.57, 35.24], [-9.22, 2.27, 32.53], [-11.35, 5.14, 33.02]], "largest_force_eV_per_A": 0.031}, "notes_on_the_results": {"warnings": ["In r²SCAN's narrower gaps the two crystals' bands overlap, so charge that passes between them may make the offsets too small."]}, "run_times": ["structure search with the learned potential PET-MAD and D3 (144 atoms): 236 s on 16 vCPUs (AMD EPYC).", "r²SCAN+rVV10 potentials and edges of a bulk crystal in our DFT code, 2 runs (2 to 3 atoms): 3 to 9 s each on 16 vCPUs (AMD EPYC).", "HSE06 band edges of a bulk crystal in our DFT code, 2 runs (2 to 3 atoms): 4 to 17 s each on 16 vCPUs (AMD EPYC).", "r²SCAN+rVV10 relaxation of a slab in our DFT code, 3 runs (48 to 144 atoms): 48 to 455 s each on 16 vCPUs (AMD EPYC, Intel Xeon).", "r²SCAN+rVV10 single point of a slab in our DFT code, 3 runs (48 to 144 atoms): 59 to 238 s each on 16 vCPUs (AMD EPYC, Intel Xeon)."]}